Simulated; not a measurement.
{"reaction": "B(CH3)3 + Br → B(CH2)(CH3)2 + HBr", "what": "Abstraction in the gas: Br takes H from C.", "about": "One reaction of two uncharged molecules in the gas. The first is a precursor for atomic layer or chemical vapour deposition, a fragment of one or the product of its earlier exchanges, and the other a co-reactant, etchant, by-product or radical that it may meet. Such reactions run where doses overlap, and are only analogues of those on a surface. The reaction was listed by rule, so the same pair may react faster in another way, and its molecules may never have been made. Each is taken as a monomer, though some, such as BH3 and many of Al's, dimerise. Formulas show which atoms are joined, and no multiple bonds.", "method": {"program": "PySCF 2.15.1, in Gaussian basis sets with density fitting. Elements beyond Kr have scalar-relativistic core potentials, and lighter ones no relativity.", "search": "The learned potential OrbMol-v2 searched each molecule's shapes, conformers and spins. It sought the path from random guesses with the bonds half made, and by drawing the free molecules together, and followed each saddle down on both sides. Isomers of one complex are taken to interconvert freely.", "structures": "The lowest few forms of each molecule and the lowest path's saddles were relaxed in ωB97X-D3(BJ), in def2-TZVP with def2-SVP on C and H. So were that path's intermediates, and the reactants' complex and the deepest one where the potential binds them by over 34 kJ/mol, in one whole spin. That functional also gave the harmonic vibrations (by finite differences), the dipoles, the Mayer bond orders and the Hirshfeld charges, whose free atoms are spherical, spin-restricted Hartree–Fock ones.", "energies": "Single points on those structures in def2-TZVPD, with no counterpoise correction. ωB97M-V is the main method, and each molecule has the spin that is lowest in it. Open shells are unrestricted, and so is a singlet saddle, pair's complex or molecule with a partly filled d shell, where ωB97X-D3(BJ) finds that lower. Those states were tested for stability only in that functional, from which the others start. The d⁰ molecules of Cr, Ru and Os were tested too, unless a doubt says otherwise, but are taken as open shells only where all four functionals prefer that by 8 kJ/mol or more, since exact exchange favours it. Other singlet molecules are restricted and untested. r²SCAN has no exact exchange, and usually puts barriers too low. Spin–orbit coupling is left out, but for the levels of free O, OH and halogen atoms, which are from separate first-order PBE0 runs in our DFT code.", "CCSD(T)": "On restricted Hartree–Fock orbitals with a frozen core, in def2-TZVPP, plus MP2's change on going to def2-QZVPP. It isn't extrapolated to a complete basis. Transition metals' outer s and p shells, and the d shells of Ga to Br and In to I, are correlated in these valence bases with no counterpoise correction, which overbinds their saddles and complexes (by up to 26 kJ/mol, or 39%, in a few tests in MP2).", "thermal_terms": "Ideal gases at 1 bar, of rigid rotors with unscaled harmonic vibrations, each in one conformer. The entropy of modes under about 100 cm⁻¹ is damped by Grimme's formula. All the methods share these terms.", "rates": "Transition-state theory from the free reactants over each saddle, with Eckart's tunnelling. That is in series with their meeting, as hard spheres 5 Å across, and with the products' parting, by detailed balance with such a meeting (or for a single product, with its falling apart at kT/h). They're forward rates, in the limit of high pressure, with any complex in a steady state. An error of 10 kJ/mol changes one eightfold at 300 °C. The shared entropies' error can be tenfold too, and isn't in the spread."}, "known_errors": ["Against measurements on small molecules, ωB97M-V missed three of our five marks. Its reaction enthalpies are off by 7 kJ/mol on average (8%) in 27 cases with no transition metal, which passed, and by 20 (24%) in 14 with one, which missed. Its 16 rates of abstraction are off threefold on average, which passed. Its 12 other rates are off twentyfold, and their changes between like cases by 106%, which missed. The worst are its only two of transition metals: Ti(NMe2)4 with NH3 is ten million times too slow, for no known reason, and Fe(CO)4 with H2, which changes spin, 20,000 times too fast. Its 20 activation energies are off by 7 kJ/mol (42%), which missed. In that order CCSD(T), which lacks that Ti case, is off by 6%, 16%, elevenfold, eightfold and 21%. Four more cases have no calculated rate. Nearly all the rates are of silanes and germanes, and none is of Mo, W, Ru, Rh or Ir, nor of an exchange between centres, a silylation, an addition to an oxo or a transfer of O.", "In 47 random cases with a rate, most of them small, a separate search from other random starts gave one over ten times higher in 1 (2%), by 300,000 times, and over ten times lower in 2.", "DFT refines only the potential's lowest saddle for a stage, unless that fails. "], "molecules": {"B(CH3)3": {"spin": "singlet", "reacting_bonds": ["C–H 1.11 Å, order 0.91"], "charges_e": ["C -0.22"], "dipole_D": 0.02, "symmetry_number": 6}, "Br": {"spin": "doublet", "dipole_D": 0.0, "symmetry_number": 1}, "B(CH2)(CH3)2": {"spin": "doublet", "dipole_D": 0.38, "symmetry_number": 2}, "HBr": {"spin": "singlet", "reacting_bonds": ["Br–H 1.42 Å, order 0.99"], "charges_e": ["Br -0.10"], "dipole_D": 0.95, "symmetry_number": 1}}, "reaction_enthalpy_at_298_K_kJ_mol": {"ωB97M-V": 42.5, "PW6B95-D3(BJ)": 37.0, "PBE0-D3(BJ)": 32.0, "r²SCAN-D4": 21.1, "CCSD(T)": 35.0, "range": "21.4 kJ/mol, 64% of their mean size", "signs": "agree"}, "of_which_zero_point_kJ_mol": -16.1, "reaction_entropy_at_298_K_J_mol_K": 31.6, "ωB97M-V_reaction_free_energy_at_1_bar_kJ_mol": {"100 °C": 30.3, "200 °C": 26.3, "300 °C": 22.2, "400 °C": 18.0}, "paths": [{"whole_spin": "doublet", "tries": 240, "path": "The lowest found. A lower one may exist.", "stages": [{"saddle_between": "the reactants' complex and the products' complex, by descents in DFT", "imaginary_mode_cm-1": "253i", "enthalpy_over_the_free_reactants_at_298_K_kJ_mol": {"ωB97M-V": 35.7, "PW6B95-D3(BJ)": 24.8, "PBE0-D3(BJ)": 12.8, "r²SCAN-D4": 0.3, "CCSD(T)": 28.5, "range": "35.4 kJ/mol, 173% of their mean size", "signs": "too near zero to tell"}, "of_which_zero_point_kJ_mol": -15.4, "entropy_at_298_K_J_mol_K": -108.8, "parting": ["C–H 1.63 Å, order 0.24"], "forming": ["Br–H 1.51 Å, order 0.76"], "charge_on_the_first_reactants_atoms_e": 0.14, "spin_on_them": 0.78, "structure_Å": "C 0.00 0.00 0.00; H 0.32 0.64 0.83; H 0.09 -1.07 0.21; H -1.61 0.11 0.26; B -0.26 0.56 -1.44; C -0.24 2.11 -1.68; H 0.38 2.68 -0.97; H -1.28 2.46 -1.55; H 0.05 2.38 -2.71; C -0.58 -0.45 -2.60; H 0.38 -0.70 -3.09; H -1.22 -0.02 -3.39; H -1.02 -1.40 -2.27; Br -3.08 0.18 0.54"}]}], "rates": {"°C": [100, 200, 300, 400], "log10_rate_constant_cm3_per_molecule_and_s": {"ωB97M-V": [-17.1, -15.9, -15.0, -14.4], "PW6B95-D3(BJ)": [-15.6, -14.7, -14.0, -13.6], "PBE0-D3(BJ)": [-13.9, -13.3, -12.9, -12.6], "r²SCAN-D4": [-12.2, -12.0, -11.8, -11.7], "CCSD(T)": [-16.1, -15.1, -14.4, -13.9], "range": [4.9, 3.9, 3.2, 2.7]}, "ωB97M-V_log10_chance_per_collision": [-7.7, -6.5, -5.7, -5.1], "ωB97M-V_limited_at_300_°C_by": "a saddle", "ωB97M-V_tunnelling_factor_at_the_highest_saddle": [1.0, 1.0, 1.0, 1.0]}, "run_times": ["search over shapes, conformers and spins, with the learned potential OrbMol-v2, 3 runs (2 to 13 atoms): 14 to 24 s each on 4 vCPUs (AMD EPYC, Intel Xeon).", "ωB97X-D3(BJ) relaxations and vibrations, and single points in four functionals, in PySCF, 4 runs (1 to 13 atoms): 7 to 278 s each on 4 vCPUs (AMD EPYC, Intel Xeon).", "search for a reaction's path, with the learned potential OrbMol-v2, 2 runs (14 atoms): 223 to 372 s each on 16 vCPUs (AMD EPYC).", "ωB97X-D3(BJ) saddle search and vibrations, and single points in four functionals, in PySCF (14 atoms): 1,475 s on 8 vCPUs (AMD EPYC).", "CCSD(T) in a triple-zeta basis, and MP2 in that and a quadruple-zeta one, in PySCF (14 atoms): 5,057 s on 16 vCPUs (AMD EPYC).", "CCSD(T) in a triple-zeta basis, and MP2 in that and a quadruple-zeta one, in PySCF, 2 runs (12 to 13 atoms): 343 to 561 s each on 8 vCPUs (AMD EPYC).", "CCSD(T) in a triple-zeta basis, and MP2 in that and a quadruple-zeta one, in PySCF, 2 runs (1 to 2 atoms): 5 to 6 s each on 4 vCPUs (AMD EPYC)."]}